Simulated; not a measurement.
{"material": "P4/nmm HfSiS(001) on F-43m BeSe(110)", "family": "metals on semiconductors and insulators", "design": {"substrate": "BeSe", "film": "HfSiS", "fit": 1}, "method": "One abrupt interface between two stoichiometric slabs in vacuum, at 0 K, with the film strained to the substrate. Indices are on the axes of each space group's standard setting. Each crystal was relaxed beforehand in r²SCAN+rVV10 in VASP. The learned potential PET-MAD ranked its faces and endings, and with D3 chose the arrangement, and but for magnetic metals and some other magnets set the film's thinning and inner displacements and each slab's far face, which DFT holds as they are. r²SCAN+rVV10 in our DFT code (PAW, 480 eV, dipole correction) relaxed up to 6 Å on each side of the interface, and the same atoms of each slab alone, for up to three pairs of endings. The values are those of the pair with the highest work of separation less the cost of its two cuts, which is the potential's less what the bare slabs gain in DFT. Band edges are those of the unstrained bulk crystals in HSE06, plus any spin–orbit shift from r²SCAN in VASP, lined up by the atoms' potentials in each slab's middle, and followed to the interface along any field there.", "check_against_measurements": {"summary": "The barriers were compared with published measurements on 249 pairs, whatever face was measured and with a pair's two barriers related by its measured gap, and were 0.45 eV off for electrons and 0.53 for holes (root mean square), with the largest misses on wide gaps. Their differences between two substrates under one metal beat predicting none, though for electrons only narrowly without the gaps of over 5 eV, but those between two metals on one substrate didn't: they were 0.44 eV off against 0.38, though 70% of those measured at 0.2 eV or more had the right sign. The works were compared with those of 62 pairs, mostly from liquid drops on ceramics or glass and then raised by 28% (the median by which the solid metals' calculated surface energies exceed their liquids' measured surface tensions), and were 0.76 J/m² too high on average, most of all on nitrides, SiC and diamond, and their differences were worse than predicting none (1.04 against 0.54 J/m²). The dipole is unchecked. Where two metals' barriers were calculated to differ by 0.65 eV or more, the measured difference was typically a third of that, so a ranking of metals is the calculation's, and may not hold in real contacts. The 25 electron barriers that were calculated at 0.6 eV or less, with 1.5 eV or more for holes, were 0.5 eV too low on average. About a fifth of the library was added after this comparison: most of its magnets, ordered alloys and semimetals, every crystal of over 24 atoms, and those with Pr, Nd or a noble gas. Eleven electron barriers with those metals, seven of them Cr's, were then 0.77 eV off, or 0.43 without Cr on BN, which was 2.2 eV too low. Three more were stopped unfinished.", "properties": {"electron barrier": {"bar": "missed, with an error in a change of substrate of 0.63 eV, against a bar of 0.40 and 1.31 for predicting no change", "least_change_taken_as_resolved": "0.65 eV"}, "hole barrier": {"bar": "missed, with an error in a change of substrate of 0.80 eV, against a bar of 0.40 and 1.71 for predicting no change", "least_change_taken_as_resolved": "0.8 eV"}}, "failed": {"a barrier's change between two metals on one substrate": "an error of 0.44 eV, against a bar of 0.40 and 0.38 for predicting no change", "work of separation": "an error in a change of 1.04 J/m², against a bar of 0.45 and 0.54 for predicting no change"}}, "known_limit": "Against measurements of liquid metals on crystals with a gap, this method's works of separation did worse than predicting no change. They are those of ideal, clean faces, and can be many times the measured ones, above all on diamond, SiC and nitrides. Our DFT code often warns that a k-mesh, which is shifted off Γ, lacks the crystal's symmetry. For 107 bulk crystals with that warning, the HSE06 gaps were within 0.1 eV of VASP's. Its effect on the slabs is untested.", "warnings": ["Nothing tests how far the two crystals would react in time, or whether this interface could be grown. Other faces, endings or oxygen contents can give very different values."], "caution": "Some of these results are doubtful; see the notes after them.", "substrate": {"formula": "BeSe", "space_group": "F-43m", "lattice_lengths_A": [5.156, 5.156, 5.156], "face": "(110)", "cells_in_the_ending": 1, "outer_planes_before_relaxing": "BeSe, BeSe at 1.8 Å", "on_the_relaxed_bare_face": "each element's outermost atom lies at a depth of 0.0 Å for Se and 0.5 Å for Be", "hse06_gap_eV": 3.34, "r2scan_rvv10_gap_without_spin_orbit_coupling_eV": 3.06, "spin_orbit_coupling_included": true, "bare_ionisation_energy_eV": 6.39, "bare_electron_affinity_eV": 3.05}, "film": {"formula": "HfSiS", "space_group": "P4/nmm", "lattice_lengths_A": [3.515, 3.515, 7.999], "face": "(001)", "cells_in_the_ending": 1, "outer_planes_before_relaxing": "S, Hf at 0.9 Å", "on_the_relaxed_bare_face": "each element's outermost atom lies at a depth of 0.0 Å for S, 1.0 Å for Hf and 3.1 Å for Si", "note": "The lattice lengths are the unstrained crystal's, and the bare levels the strained film's.", "bare_work_function_eV": 4.74}, "fit": "3 cells of HfSiS(001) on 2 of BeSe(110), with [100] along [1-10], in 37.6 Å² and 76 atoms; the film is strained by +3.7% and −2.2% in the plane and −0.3% along its normal", "values": {"electron_barrier_eV": 1.9, "hole_barrier_eV": 1.43, "work_of_separation_J_per_m2": 0.54, "shortest_distance_across_A": 2.15, "interface_dipole_eV": -0.22}, "standard_errors": {}, "definitions": {"electron_barrier_eV": "The substrate's conduction edge less the Fermi level.", "hole_barrier_eV": "The Fermi level less the substrate's valence edge.", "work_of_separation_J_per_m2": "The energy to part the interface into two relaxed slabs, with the film still strained.", "shortest_distance_across_A": "The shortest distance between an atom of the substrate and one of the film.", "interface_dipole_eV": "How far joining raises the film's levels against the substrate's, from where a common vacuum level puts them."}, "search": ["the learned potential PET-MAD, with D3's dispersion, relaxed 32 placings, and has a work of separation of 0.56 J/m² for this one", "BeSe ends, before relaxing and in one cell of its face, in BeSe, BeSe at 1.8 Å", "HfSiS ends, before relaxing and in one cell of its face, in S, Hf at 0.9 Å"], "other_endings": [], "bonding": "shortest distance across 2.15 Å (S–Be, the film's atom first); contacts within 1.17 times their covalent radii and 0.7 Å of both atoms' shortest: S–Be 5.3 per nm² at 2.15–2.20 Å, Hf–Se 5.3 per nm² at 2.92–3.02 Å", "structure": {"cell_A": [[3.645, 0.0, 0.0], [0.0, 10.311, 0.0], [0.0, 0.0, 46.08]], "symbols": "Be Se Be Se Be Se Be Se Be Se Be Se Be Se Be Se Be Se Be Se Be Se Be Se Be Se Be Se Be Se Be Se Be Se Be Se Be Se Be Se S Hf Si Si Hf S S Hf Si Si Hf S S Hf Si Si Hf S S Hf Si Si Hf S S Hf Si Si Hf S S Hf Si Si Hf S", "substrate_atoms": 40, "positions_from_the_learned_potential_A": [[1.82, 2.21, 7.33], [0.0, 1.21, 6.78], [0.0, 0.01, 8.66], [1.82, 3.87, 8.72], [1.82, 2.57, 10.55], [0.0, 1.28, 10.53], [0.0, 0.0, 12.35], [1.82, 3.87, 12.35], [1.82, 2.58, 14.18], [0.0, 1.29, 14.18], [0.0, 0.0, 16.0], [1.82, 3.87, 16.0], [1.82, 2.58, 17.82], [0.0, 1.29, 17.82], [0.0, 10.22, 19.58], [1.82, 3.96, 19.59], [1.82, 2.52, 21.24], [3.65, 1.32, 21.24], [0.0, 0.25, 23.11], [1.82, 3.54, 23.14], [1.82, 7.36, 7.33], [0.0, 6.36, 6.78], [0.0, 5.17, 8.66], [1.82, 9.03, 8.72], [1.82, 7.73, 10.55], [0.0, 6.44, 10.53], [0.0, 5.16, 12.35], [1.82, 9.02, 12.35], [1.82, 7.73, 14.18], [0.0, 6.44, 14.18], [0.0, 5.16, 16.0], [1.82, 9.02, 16.0], [1.82, 7.73, 17.82], [0.0, 6.44, 17.82], [3.64, 5.23, 19.69], [1.82, 8.94, 19.68], [1.82, 7.74, 21.61], [3.64, 6.43, 21.67], [3.64, 4.75, 23.18], [1.82, 9.36, 23.22], [1.82, 6.31, 39.3], [0.0, 4.59, 38.33], [3.64, 6.3, 36.21], [1.82, 4.59, 36.23], [1.82, 6.3, 34.1], [0.0, 4.58, 33.22], [1.82, 6.3, 31.3], [0.0, 4.58, 30.42], [3.64, 6.3, 28.35], [1.82, 4.57, 28.31], [1.82, 6.35, 26.31], [3.65, 4.75, 25.33], [1.82, 2.87, 39.3], [0.0, 1.15, 38.33], [3.64, 2.87, 36.21], [1.82, 1.15, 36.23], [1.82, 2.87, 34.1], [0.0, 1.15, 33.22], [1.82, 2.87, 31.3], [0.0, 1.15, 30.42], [3.64, 2.86, 28.23], [1.82, 1.15, 28.24], [1.82, 2.9, 26.07], [3.64, 1.14, 25.1], [1.82, 9.74, 39.3], [0.0, 8.02, 38.33], [3.64, 9.74, 36.21], [1.82, 8.02, 36.23], [1.82, 9.74, 34.1], [0.0, 8.02, 33.22], [1.82, 9.74, 31.3], [0.0, 8.02, 30.42], [3.64, 9.75, 28.26], [1.82, 8.04, 28.35], [1.82, 9.67, 26.11], [0.0, 7.91, 25.37]], "relaxed_positions_A": [[1.82, 2.21, 7.33], [0.0, 1.21, 6.78], [0.0, 0.01, 8.66], [1.82, 3.87, 8.72], [1.82, 2.57, 10.55], [0.0, 1.28, 10.53], [0.0, 0.0, 12.35], [1.82, 3.87, 12.35], [1.82, 2.58, 14.18], [0.0, 1.29, 14.18], [0.0, 0.0, 16.0], [1.82, 3.87, 16.0], [1.82, 2.58, 17.82], [0.0, 1.29, 17.82], [0.0, 10.22, 19.58], [1.82, 3.95, 19.59], [1.82, 2.52, 21.24], [3.65, 1.32, 21.24], [0.0, 0.25, 23.13], [1.82, 3.54, 23.14], [1.82, 7.36, 7.33], [0.0, 6.36, 6.78], [0.0, 5.17, 8.66], [1.82, 9.03, 8.72], [1.82, 7.73, 10.55], [0.0, 6.44, 10.53], [0.0, 5.16, 12.35], [1.82, 9.02, 12.35], [1.82, 7.73, 14.18], [0.0, 6.44, 14.18], [0.0, 5.16, 16.0], [1.82, 9.02, 16.0], [1.82, 7.73, 17.82], [0.0, 6.44, 17.82], [3.65, 5.23, 19.69], [1.82, 8.94, 19.68], [1.82, 7.75, 21.62], [3.65, 6.43, 21.67], [3.65, 4.76, 23.21], [1.82, 9.36, 23.22], [1.82, 6.31, 39.34], [0.0, 4.59, 38.38], [3.64, 6.31, 36.26], [1.82, 4.59, 36.28], [1.82, 6.3, 34.15], [-0.0, 4.59, 33.27], [1.82, 6.3, 31.35], [-0.0, 4.59, 30.47], [3.64, 6.3, 28.38], [1.82, 4.56, 28.34], [1.82, 6.35, 26.33], [3.65, 4.75, 25.36], [1.82, 2.87, 39.34], [0.0, 1.15, 38.38], [3.64, 2.87, 36.26], [1.82, 1.15, 36.28], [1.82, 2.87, 34.15], [-0.0, 1.15, 33.27], [1.82, 2.87, 31.35], [-0.0, 1.15, 30.47], [3.64, 2.86, 28.26], [1.82, 1.15, 28.28], [1.82, 2.88, 26.09], [3.65, 1.14, 25.14], [1.82, 9.74, 39.34], [0.0, 8.02, 38.38], [3.64, 9.74, 36.26], [1.82, 8.02, 36.28], [1.82, 9.74, 34.15], [-0.0, 8.02, 33.27], [1.82, 9.74, 31.35], [-0.0, 8.02, 30.47], [3.64, 9.75, 28.29], [1.82, 8.05, 28.38], [1.82, 9.67, 26.13], [-0.0, 7.91, 25.4]], "largest_force_eV_per_A": 0.019}, "notes_on_the_results": {"warnings": ["HfSiS has few states at its Fermi level, which its faces, strain or doping can therefore move, and it's calculated without spin–orbit coupling."]}, "run_times": ["structure search with the learned potential PET-MAD and D3 (76 atoms): 149 s on 16 vCPUs (AMD EPYC).", "r²SCAN+rVV10 potentials and edges of a bulk crystal in our DFT code (2 atoms): 5 s on 16 vCPUs (Intel Xeon).", "HSE06 band edges of a bulk crystal in our DFT code (2 atoms): 9 s on 16 vCPUs (AMD EPYC).", "r²SCAN+rVV10 relaxation of a slab in our DFT code, 3 runs (36 to 76 atoms): 42 to 138 s each on 16 vCPUs (AMD EPYC, Intel Xeon).", "r²SCAN+rVV10 single point of a slab in our DFT code, 3 runs (36 to 76 atoms): 45 to 271 s each on 16 vCPUs (AMD EPYC, Intel Xeon)."]}